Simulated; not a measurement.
{"property": "binding of a point defect to a dislocation", "host": "Cu", "host_structure": "fcc", "dislocation": "1/2⟨110⟩ 60° dislocation", "burgers_vector": "1/2⟨110⟩, 2.52 Å long", "line": "⟨110⟩", "glide_plane": "{111}", "defect": "interstitial H", "series": ["Interstitials at the 1/2⟨110⟩ 60° dislocation in Cu, by defect", "Interstitial H at the dislocations of Cu, by dislocation", "Interstitial H at the 1/2⟨110⟩ 60° dislocation in fcc elements, by host"], "definition": "The defect's energy in the perfect crystal less that at its best place found at the core, each over the same cell without it, so that a positive value means attraction. The defect is defined by the atoms added and removed, and may take any shape.", "cell": "A periodic cell of 630 atoms, 7.6 Å long along the line, has two straight dislocations of opposite sign. Each lies 22 Å from the nearest other, and the cell was strained to cancel its mean normal stresses across the line, which leaves shear stresses of up to 0.9 GPa. Like dislocations repeat every 38 Å on a glide plane, which makes a split or spread core narrower than a lone one. One dislocation takes the defect.", "method": "Plane-wave PAW DFT in our DFT code, at 0 K, with no vibrations or spin–orbit coupling. Every run has a cutoff of 330 eV (the middle of its fade, and below the program's default for many elements), with our DFT code's larger frozen core for Cu, and Gaussian smearing of 0.25 eV. PBEsol relaxed the structures, at its own lattice. The values in r²SCAN and RPBE are single points on those, scaled to each one's own volume. Each supercell's energy follows our DFT code's search for lower electronic states, magnetic ones included. The reference is a perfect supercell of 243 atoms with the same length along the line. Forces are under 0.02 eV/Å, with the atoms over 10 Å across the line from the defect held, on a 1×1×2 k-mesh that is shifted by a quarter step. Half-shifted meshes of 2×3×8 and 3×3×8 in the two cells, run from the same moments with no new search, change PBEsol's binding by -0.04 eV, which is added to each method's value. They also decide between places within 0.08 eV.", "search": "At the core the learned potential PET-MAD made 72 relaxations, from unlike hollows and other places and from random leaps. DFT relaxed 4 structures: the lowest of those. The perfect crystal was searched likewise, with 2 in DFT.", "known_errors": "This kind of calculation narrowly missed its check against measurements. r²SCAN gave 9 of 13 bindings within a factor of 1.5 (median error 18%), while H in Al, N in Fe, O in Ta and Ag in Al were 36 to 70% too weak. Differences between like cases had 13 of 16 signs right, but a median error of 53%, where 50% was allowed. That covers only the hosts Al, Fe, Ni, Cu, Ag, Ta and W. In a test with embedded-atom potentials, this cell bound a vacancy 15% more strongly in Al and 26% more strongly in Cu than a cell over twice as wide. In 5 DFT repeats, a line at least half as long again changed the binding by 0.015 eV (3%) on average. In 11 random cases, a search twice as wide and from another seed changed none by over 0.03 eV (3%). On nine bindings in Al, Cu, Mo and W, eight of them in smaller cells, r²SCAN in VASP differed by 0.012 eV (2%) on average, and by at most 0.035 eV (9%). On 27 in Al, Nb and Ta it differed by 0.029 eV (4%) on average, and most for Fe, whose moments differed too: by 0.12 eV (14%) in Ta, and by 0.23 eV in Nb, where our DFT code found no binding. In 58 tests of r²SCAN, PBEsol and RPBE on small cells, these settings gave forces within 0.5% of those at 600 eV with the default cores.", "binding_energy_eV": {"PBEsol": 0.13, "r²SCAN": 0.13, "RPBE": 0.09}, "agreement": "All find attraction. They span 0.04 eV, or 34% of their mean size.", "by_place": {"about": "PBEsol's binding at each unlike place that it relaxed, on the relaxations' mesh, plus the finer meshes' change of the best place's binding. So the other rows can be 0.1 eV off.", "columns": ["x from the core's middle (Å)", "y", "the clean site's volume (% over the crystal's)", "nearest atoms", "binding (eV)"], "rows": [[-2.5, 2.2, 4.4, "6 Cu at 1.79–1.91 Å", 0.13], [-7.0, 2.4, 3.2, "6 Cu at 1.80–1.90 Å", 0.09], [2.2, 0.3, 1.1, "6 Cu at 1.79–1.92 Å", 0.06], [-1.8, 1.6, 3.7, "4 Cu at 1.68–1.69 Å", -0.04]]}, "structures_in_PBEsol": {"about": "Of the main states. Atoms are given in Å from the guest, with z along the line, and at the core y normal to {111}. The crystal's nearest neighbours are 2.52 Å apart. An interstitial's clean site is the six nearest atoms of the clean cell. A Löwdin charge depends on its basis, and suits only a comparison of the two places.", "clean_core": {"atoms_unlike_the_crystal's_by_common_neighbour_analysis_in_2.52_ang_of_line": {"hcp": 6, "other": 5}}, "at_the_core": {"ang_from_the_core's_middle": 3.4, "side": "away from the extra half-plane (stretched)", "clean_site's_Voronoi_volume_percent_over_the_crystal's": 4.4, "nearest_atoms": "6 Cu at 1.79–1.91 Å", "host_atoms_that_moved_over_0.3_bonds": 0, "Lowdin_charge_e": -0.35, "moment_added_to_the_cell_muB": 0.0, "atoms": ["H 0.00 0.00 0.00", "Cu -0.80 -1.01 1.24", "Cu 0.77 1.06 -1.24", "Cu -0.78 -1.00 -1.33", "Cu 0.76 1.05 1.33", "Cu -1.56 1.08 0.03", "Cu 1.64 -0.99 -0.05", "Cu -0.04 3.10 0.13", "Cu 1.60 -0.99 2.48", "Cu -1.54 1.07 -2.50", "Cu -1.55 1.07 2.56", "Cu 1.60 -0.99 -2.57", "Cu -0.84 -3.12 -0.09", "Cu 3.06 1.07 0.09", "Cu -3.12 -0.92 -0.04", "Cu 1.21 -3.09 1.16", "Cu 1.21 -3.08 -1.37"]}, "in_the_perfect_crystal": {"nearest_atoms": "6 Cu at 1.82 Å", "host_atoms_that_moved_over_0.3_bonds": 0, "Lowdin_charge_e": -0.35, "moment_added_to_the_cell_muB": 0.0, "atoms": ["H 0.00 0.00 0.00", "Cu -0.74 -1.05 1.29", "Cu 0.75 1.05 1.29", "Cu -0.74 -1.05 -1.29", "Cu 0.74 1.05 -1.29", "Cu -1.49 1.05 0.00", "Cu 1.49 -1.05 0.00", "Cu -1.47 1.04 2.53", "Cu 1.47 -1.04 2.53", "Cu -1.47 1.04 -2.53", "Cu 1.47 -1.04 -2.53", "Cu -2.93 -1.03 0.00", "Cu 0.00 -3.11 0.00", "Cu 0.00 3.11 0.00", "Cu 2.93 1.04 0.00"]}}, "run_times": ["PBEsol relaxation of the host alone in the dipole's cell, with a search for lower electronic states, in our DFT code (630 atoms): 127 s on one H100.", "a search of a defect's sites and shapes, with the learned potential PET-MAD, 2 runs (243 to 630 atoms): 256 to 415 s each on 16 vCPUs (AMD EPYC).", "PBEsol relaxation of the defect in the dipole's cell, with a search for lower electronic states, in our DFT code, 3 runs (631 atoms): 107 to 113 s each on one H200.", "PBEsol relaxation of the defect in the dipole's cell, with a search for lower electronic states, in our DFT code (631 atoms): 119 s on one H100.", "PBEsol single point of the host alone in the dipole's cell, on a finer mesh, in our DFT code (630 atoms): 132 s on one H100.", "PBEsol single point of the defect in the dipole's cell, on a finer mesh, in our DFT code, 3 runs (631 atoms): 91 to 95 s each on one H200.", "r²SCAN single point of the defect in the dipole's cell, with a search for lower electronic states, in our DFT code (631 atoms): 178 s on one H100.", "r²SCAN single point of the host alone in the dipole's cell, with a search for lower electronic states, in our DFT code (630 atoms): 168 s on one H200.", "RPBE single point of the defect in the dipole's cell, with a search for lower electronic states, in our DFT code (631 atoms): 102 s on one H200.", "RPBE single point of the host alone in the dipole's cell, with a search for lower electronic states, in our DFT code (630 atoms): 108 s on one H200.", "PBEsol relaxation of the host alone in the perfect supercell, with a search for lower electronic states, in our DFT code (243 atoms): 452 s on 16 vCPUs (AMD EPYC).", "PBEsol relaxation of the defect in the perfect supercell, with a search for lower electronic states, in our DFT code, 2 runs (244 atoms): 699 to 701 s each on 16 vCPUs (AMD EPYC).", "PBEsol single point of the host alone in the perfect supercell, on a finer mesh, in our DFT code (243 atoms): 25 s on one H100.", "PBEsol single point of the defect in the perfect supercell, on a finer mesh, in our DFT code (244 atoms): 23 s on one H200.", "r²SCAN single point of the defect in the perfect supercell, with a search for lower electronic states, in our DFT code (244 atoms): 1,039 s on 16 vCPUs (AMD EPYC).", "r²SCAN single point of the host alone in the perfect supercell, with a search for lower electronic states, in our DFT code (243 atoms): 711 s on 16 vCPUs (AMD EPYC).", "RPBE single point of the defect in the perfect supercell, with a search for lower electronic states, in our DFT code (244 atoms): 799 s on 16 vCPUs (AMD EPYC).", "RPBE single point of the host alone in the perfect supercell, with a search for lower electronic states, in our DFT code (243 atoms): 420 s on 16 vCPUs (AMD EPYC)."]}